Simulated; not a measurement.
{"formula": "RbLu(SeO4)2", "space_group": "P-3", "property": "effective masses", "method": {"name": "r²SCAN without spin–orbit coupling or phonons, as the bare bands' conductivity masses, averaged over each edge's carriers at 300 K", "program": "The DFT code and BoltzTraP2 26.3.1", "known_error": "We have no test on bands as narrow as its holes', whose masses depend strongly on the functional, and whose real carriers often hop as small polarons, while in our tests the electrons' masses of 12 semiconductors were 8% off HSE06's."}, "notes": ["A carrier's mass is the harmonic mean over directions.", "The distance to the next band is the least at one k-point, among the states within 0.1 eV of the edge.", "r²SCAN puts lutetium's filled 4f level too high, so it may form the valence top here or mix into it, where a real crystal's doesn't.", "Coordinates of k are in the reciprocal axes of the conventional cell.", "The remaining notes are on the crystal's structure and ground state.", "The gap in r²SCAN is typically 20 to 30% too narrow, by our tests."], "values": {"electron_mass_mₑ": 0.61, "electron_masses_by_direction_mₑ": {"in the ab plane": 0.58, "along c": 0.68}, "electron_density_of_states_mass_mₑ": 0.59, "effective_density_of_conduction_states_at_300_K_per_cm3": 1.1e+19, "conduction_bottom_at": "Γ", "distance_to_the_next_conduction_band_eV": 1.23, "hole_mass_mₑ": 7.4, "hole_masses_by_direction_mₑ": {"in the ab plane": 10, "along c": 4.8}, "hole_density_of_states_mass_mₑ": 10, "effective_density_of_valence_states_at_300_K_per_cm3": 8.1e+20, "valence_top_at": "near k = (0.34, 0.31, 0.13)", "distance_to_the_next_valence_band_eV": 0.0}, "structure": {"cell": {"a": 5.331, "c": 8.469}, "sites": [["Rb", "1a", 0, 0, 0], ["Lu", "1b", 0, 0, 0.5], ["Se", "2d", "1/3", "2/3", 0.2732], ["O", "2d", "1/3", "2/3", 0.0827], ["O", "6g", 0.0713, 0.3546, 0.3412]], "relaxed_in": "r²SCAN", "starting_structure": "a guess, made by putting other elements into another crystal's structure, and relaxing or resizing it with learned potentials"}, "ground_state": {"method": "r²SCAN", "program": "dft", "energy_above_hull_meV_per_atom": 0, "magnetic_order": "none"}, "run_times": {"this_property": ["r²SCAN single point with band energies, 2 runs (12 atoms, 48 k-points): 6 s (bands at 1 k-point) and 14 s (bands at 52 k-points) on 4 vCPUs (Intel Xeon).", "r²SCAN single point with band energies, 4 runs (12 atoms, 48 k-points): from 8 s (bands at 320 k-points) to 31 s (bands at 290 k-points) on 16 vCPUs, summing to 77 s.", "BoltzTraP2, band interpolation and Boltzmann transport (12 atoms, 6 bands, 409 irreducible k-points): 5 s on 4 vCPUs (AMD EPYC).", "Together these used 22 vCPU-minutes."]}}